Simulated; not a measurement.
{"formula": "AcBiO4", "space_group": "P2_1/c", "property": "Bader charges", "method": {"name": "r²SCAN, with Bader's analysis of the density", "program": "our DFT code", "known_error": "In our tests on over 100 crystals, our DFT code's and VASP's mean charges of an element differed by 0.01 e in the median, and by about 0.3 e at most, in perchlorates, where our DFT code's match a calculation with all the electrons."}, "notes": ["Sites are numbered by element in the order of the structure's list, and are given only where an element's atoms differ by 0.05 e or more.", "A Bader charge is not an oxidation state: in a salt it's usually smaller, and in an alloy it also counts how the atoms share the space.", "Our own script averages the atoms' charges, and gives any maximum of the density on a bond between two like atoms of a non-metal or metalloid to those atoms.", "The values leave out spin–orbit coupling.", "The remaining notes are on the crystal's structure and ground state.", "The gap in r²SCAN is typically 20 to 30% too narrow, by our tests."], "values": {"mean_charges_e": {"Bi": 2.59, "Ac": 2.35, "O": -1.23}, "charges_of_unlike_sites_e": {"O1": -1.15, "O2": -1.21, "O3": -1.29, "O4": -1.29}, "mean_basin_volumes_Å3": {"Bi": 13.1, "Ac": 21.7, "O": 14.9}}, "structure": {"cell": {"a": 8.007, "b": 5.859, "c": 8.22, "beta": 101.17}, "sites": [["Bi", "4e", 0.1662, 0.2327, 0.3026], ["Ac", "4e", 0.3461, 0.7337, 0.0966], ["O", "4e", 0.0647, 0.5963, 0.7092], ["O", "4e", 0.1737, 0.15, 0.5563], ["O", "4e", 0.34, 0.0066, 0.8635], ["O", "4e", 0.3812, 0.018, 0.3321]], "relaxed_in": "r²SCAN", "starting_structure": "a guess, made by putting other elements into another crystal's structure, and relaxing or resizing it with learned potentials"}, "ground_state": {"method": "r²SCAN", "program": "our DFT code", "energy_above_hull_meV_per_atom": 0, "magnetic_order": "none"}, "notes_on_the_results": {"notes": ["The remaining notes are on the crystal's structure and ground state.", "An estimate puts this formula's other structure higher. It rests on a stored DFT result in VASP's r²SCAN, shifted by a fit to the scale of our DFT code's r²SCAN. Only the shift depends on a structure that a learned potential relaxed."]}, "run_times": {"this_property": ["Our DFT code, r²SCAN single point with Bader charges (24 atoms, 120 k-points): 15 s on 16 vCPUs (AMD EPYC)."]}}